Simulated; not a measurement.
{"formula": "Fr4OBr2", "space_group": "I4/mmm", "property": "Bader charges", "method": {"name": "r²SCAN+rVV10, with Bader's analysis of the density", "program": "our DFT code", "known_error": "In our tests on over 100 crystals, our DFT code's and VASP's mean charges of an element differed by 0.01 e in the median, and by about 0.3 e at most, in perchlorates, where our DFT code's match a calculation with all the electrons."}, "notes": ["A Bader charge is not an oxidation state: in a salt it's usually smaller, and in an alloy it also counts how the atoms share the space.", "Our own script averages the atoms' charges, and gives any maximum of the density on a bond between two like atoms of a non-metal or metalloid to those atoms.", "The values leave out spin–orbit coupling.", "The remaining notes are on the crystal's structure and ground state.", "Nearly all the compounds of Fr from which the hull is built are copies of like elements' compounds, so a missing competing phase is likelier than usual."], "caution": "The crystal's structure or ground state is in some doubt; see the notes after the results.", "values": {"mean_charges_e": {"Fr": 0.8, "O": -1.5, "Br": -0.86}, "mean_basin_volumes_Å3": {"Fr": 43.4, "O": 18.1, "Br": 49.4}}, "structure": {"cell": {"a": 5.832, "c": 18.324}, "sites": [["Fr", "4c", 0, 0.5, 0], ["Fr", "4e", 0, 0, 0.1553], ["O", "2a", 0, 0, 0], ["Br", "4e", 0, 0, 0.3627]], "relaxed_in": "r²SCAN+rVV10", "starting_structure": "a guess, made by putting other elements into another crystal's structure, with its cell estimated from like compounds, by learned potentials and a fit to DFT's volumes"}, "ground_state": {"method": "r²SCAN+rVV10", "program": "our DFT code", "energy_above_hull_meV_per_atom": 77, "magnetic_order": "none"}, "notes_on_the_results": {"notes": ["The basins leave out 7% of the cell, where the density is under 0.001 electrons per bohr³.", "The remaining notes are on the crystal's structure and ground state.", "In r²SCAN+rVV10, a gap as narrow as this crystal's is often half the real one, or less."]}, "run_times": {"this_property": ["Our DFT code, r²SCAN+rVV10 single point with Bader charges (7 atoms, 147 k-points): 18 s on 4 vCPUs (AMD EPYC)."]}}